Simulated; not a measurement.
{"property": "segregation of a dopant, solute or vacancy to a planar fault", "host": "ZnSe", "host_structure": "zinc-blende", "fault": "intrinsic stacking fault on (1 1 1)", "guest": "N on a site of Se, at a charge of −1", "series": ["Guests on sites of Se at the intrinsic stacking fault on (1 1 1) in zinc-blende ZnSe"], "definition": "A segregation energy is that of the cell with the guest at a site, less that with it at the reference, 12.7 Å from the fault's middle. A negative one means that the fault binds the guest. The cell has a uniform background of opposite charge, and no free carriers. The record is for this charge alone, which needn't be the stable one. The fault is polar: in r²SCAN an electron's potential energy steps by +0.013 eV across it, as the height rises towards the cation face. So a negative guest lies 0.013 eV higher anywhere above the fault, until free carriers screen the step. Its energies are shifted to count from the crystal on the other side, with the repeated cell's own field taken out. Every method takes r²SCAN's step, so they agree more than they otherwise would.", "method": "r²SCAN, with plane waves and PAW, in a fixed periodic cell of 192 sites, in which the faults lie 26 Å apart and the guest 13.9 Å from its images. The learned potential PET-MAD, which knows no charge, relaxed 20 starts, with the guest or its neighbours pushed off each site. r²SCAN relaxed every atom, from each ideal site, shaken and without symmetry. The plane waves faded out smoothly about a cutoff of 510 eV, with Gaussian smearing of 0.01 eV, and energies are taken to zero width. The k-mesh was 2×2×1, shifted off Γ. The DFT code's search for lower electronic states ran on each final structure, and included magnetic ones. HSE06 and PBEsol repeated the main sites as single points on r²SCAN's structures, at 480 and 480 eV. The structures were scaled by 0.994 for PBEsol, which brings the pure host to that functional's own volume. There is no spin–orbit coupling, and no vibration or temperature. Neighbours are listed out to 2.99 Å, or to 1.22 times the nearest one's distance if that is more.", "known_errors": "No segregation energy has been checked against a measurement. Wider or longer cells moved ten guests' energies by 0.003 eV (3%) on average, and at most by 0.019. A search with about three times the starts, and harder shakes, changed one of 32 cases drawn at random by over 0.01 eV: an interstitial H, by 0.08. None of those guests had a lone pair.", "segregation_energy_on_the_site_nearest_the_fault's_middle_eV": {"r2SCAN": 0.04, "HSE06": 0.03, "PBEsol": 0.04}, "agreement": "The methods agree on the sign. They span 0.01, or 27% of their mean size.", "lowest_site_near_the_fault": {"height_ang": -3.69, "segregation_energy_eV": {"r2SCAN": 0.013, "HSE06": 0.01, "PBEsol": 0.014}}, "sites": [{"height_ang": -0.41, "segregation_energy_eV": {"r2SCAN": 0.04, "HSE06": 0.03, "PBEsol": 0.04}, "r2SCAN": {"without_the_guest": {"stacking": "hexagonal", "neighbours_ang": "4 Zn at 2.457", "bader_charge_e": -0.84}, "neighbours_ang": "4 Zn at 1.963", "move_off_the_site_ang": 0.01, "bader_charge_e": -1.48, "gap_on_a_mesh_that_misses_the_band_edges_eV": 2.45}}, {"height_ang": 2.87, "segregation_energy_eV": {"r2SCAN": 0.035, "HSE06": 0.026, "PBEsol": 0.033}, "r2SCAN": {"without_the_guest": {"stacking": "hexagonal", "neighbours_ang": "4 Zn at 2.455", "bader_charge_e": -0.84}, "neighbours_ang": "4 Zn at 1.963", "move_off_the_site_ang": 0.01, "bader_charge_e": -1.48, "gap_on_a_mesh_that_misses_the_band_edges_eV": 2.45}}, {"height_ang": -3.69, "segregation_energy_eV": {"r2SCAN": 0.013, "HSE06": 0.01, "PBEsol": 0.014}, "r2SCAN": {"without_the_guest": {"stacking": "cubic", "neighbours_ang": "4 Zn at 2.455", "bader_charge_e": -0.84}, "neighbours_ang": "4 Zn at 1.962", "move_off_the_site_ang": 0.01, "bader_charge_e": -1.48, "gap_on_a_mesh_that_misses_the_band_edges_eV": 2.48}}, {"height_ang": -10.24, "segregation_energy_eV": {"r2SCAN": 0.0}, "r2SCAN": {"without_the_guest": {"stacking": "cubic", "neighbours_ang": "4 Zn at 2.454", "bader_charge_e": -0.84}, "neighbours_ang": "4 Zn at 1.962", "move_off_the_site_ang": 0.0, "bader_charge_e": -1.47, "gap_on_a_mesh_that_misses_the_band_edges_eV": 2.52}}, {"height_ang": 12.69, "role": "the reference", "stands_at_eV": 0.013, "r2SCAN": {"without_the_guest": {"stacking": "cubic", "neighbours_ang": "4 Zn at 2.454", "bader_charge_e": -0.84}, "neighbours_ang": "4 Zn at 1.963", "move_off_the_site_ang": 0.0, "bader_charge_e": -1.47, "gap_on_a_mesh_that_misses_the_band_edges_eV": 2.51}}], "clean_fault_r2SCAN": {"energy_mJ_per_m2": 18.9, "expansion_along_the_normal_ang": 0.024, "volume_for_each_site_ang3": 22.77}, "perfect_crystal_r2SCAN": {"space_group": "F-43m (216)", "unstrained_cell_to_which_the_indices_refer": {"a_ang": 5.667, "b_ang": 5.667, "c_ang": 5.667, "alpha": 90.0, "beta": 90.0, "gamma": 90.0}, "bulk_modulus_at_fixed_shape_and_sites_GPa": 65, "unstrained_gap_eV": 1.88}, "structures_r2SCAN": {"about": "The atoms are those nearest the guest, in Å from it, with z along the fault's normal.", "cell_ang": [[12.021, -6.94, 0.0], [0.0, 13.88, 0.0], [0.0, 0.0, 26.197]], "at_a_height_of_-0.41_ang": ["N 0.000 0.000 0.000", "Zn 0.000 0.000 -1.963", "Zn 1.604 0.926 0.652", "Zn 0.000 -1.852 0.652", "Zn -1.604 0.926 0.652", "Se 1.961 1.131 3.184", "Se 0.001 -2.263 3.183", "Se -1.959 1.132 3.184", "Se 1.964 3.379 0.007", "Se 3.908 0.012 0.007", "Se -1.944 -3.390 0.007", "Se 1.944 -3.390 0.007", "Se -3.908 0.012 0.007", "Se -1.964 3.379 0.007", "Se 1.938 1.119 -3.205", "Se 0.000 -2.238 -3.205", "Se -1.938 1.119 -3.205", "Zn 0.001 0.000 4.112"], "at_the_reference": ["N 0.000 0.000 0.000", "Zn 0.000 0.000 -1.961", "Zn -1.604 -0.926 0.648", "Zn 0.000 1.853 0.648", "Zn 1.604 -0.926 0.648", "Se 1.938 1.119 -3.189", "Se 0.000 -2.237 -3.189", "Se -1.938 1.119 -3.189", "Se -1.965 -1.135 3.169", "Se 0.000 2.269 3.169", "Se 1.965 -1.135 3.169", "Se 1.942 3.392 0.016", "Se 3.909 -0.015 0.016", "Se -1.967 -3.378 0.016", "Se 1.967 -3.378 0.016", "Se -3.909 -0.015 0.016", "Se -1.942 3.392 0.016"]}, "run_times": ["r²SCAN relaxation of the perfect crystal, in the DFT code (2 atoms): 9 s on 8 vCPUs (AMD EPYC).", "r²SCAN relaxation of a fault, with single points of it and of the perfect crystal, in the DFT code, 2 runs (16 to 28 atoms): 96 to 167 s each on 16 vCPUs (AMD EPYC).", "a search of a guest's sites and forms on the learned potential PET-MAD (192 atoms): 104 s on 16 vCPUs (AMD EPYC).", "r²SCAN runs of the wide cell without a guest, in the DFT code, 2 runs (192 atoms): 70 to 373 s each on 16 vCPUs (AMD EPYC, Intel Xeon 6975P-C).", "r²SCAN relaxation and single point of a guest at one site, in the DFT code, 5 runs (192 atoms): 642 to 2,273 s each on 16 vCPUs (AMD EPYC, Intel Xeon).", "HSE06 single points on r²SCAN's structures, in the DFT code (192 atoms): 4,801 s on 32 vCPUs (AMD EPYC).", "PBEsol search for the perfect crystal's volume, in the DFT code (2 atoms): 4 s on 8 vCPUs (AMD EPYC).", "PBEsol single points on r²SCAN's structures, in the DFT code, 4 runs (192 atoms): 363 to 549 s each on 16 vCPUs (AMD EPYC, Intel Xeon, Intel Xeon 6975P-C)."]}